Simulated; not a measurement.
{"formula": "Ba3V2Se3S4", "space_group": "P6_3", "property": "effective masses", "method": {"name": "r²SCAN+rVV10 without spin–orbit coupling or phonons, as the bare bands' conductivity masses, averaged over each edge's carriers at 300 K", "program": "The DFT code and BoltzTraP2 26.3.1"}, "notes": ["A carrier's mass is the harmonic mean over directions.", "The distance to the next band is the least at one k-point, among the states within 0.1 eV of the edge.", "The masses are averaged over magnetic domains.", "A density-of-states mass is that of one band with both spins which would hold as many carriers.", "The moments are held in their order, which a real crystal may have lost at 300 K. Another order, even of nearly the same energy, can halve or double a heavy mass.", "Coordinates of k are in the reciprocal axes of the conventional cell.", "The remaining notes are on the crystal's structure and ground state.", "r²SCAN+rVV10 can choose the wrong magnetic order, or give one to a crystal that really has none."], "caution": "Some of these results are doubtful; see the notes after them.", "values": {"electron_mass_mₑ": 4.6, "electron_masses_by_direction_mₑ": {"in the ab plane": 14, "along c": 2.0}, "electron_density_of_states_mass_mₑ": 5.3, "effective_density_of_conduction_states_at_300_K_per_cm3": 3e+20, "conduction_bottom_at": "near k = (0.2, 0.07, 0.33)", "distance_to_the_next_conduction_band_of_its_spin_eV": 0.13, "distance_to_the_conduction_bottom_of_the_other_spin_eV": 0.29, "hole_mass_mₑ": 1.8, "hole_masses_by_direction_mₑ": {"in the ab plane": 21, "along c": 0.62}, "hole_density_of_states_mass_mₑ": 3.8, "effective_density_of_valence_states_at_300_K_per_cm3": 1.8e+20, "valence_top_at": "near k = (0.07, 0.47, 0.44)", "distance_to_the_next_valence_band_of_its_spin_eV": 0.0, "distance_to_the_valence_top_of_the_other_spin_eV": 0.81}, "structure": {"cell": {"a": 11.228, "c": 5.971}, "sites": [["Ba", "6c", 0.1482, 0.3643, 0], ["V", "2a", 0, 0, 0.2316], ["V", "2b", "1/3", "2/3", 0.5388], ["Se", "6c", 0.112, 0.577, 0.6578], ["S", "2b", "1/3", "2/3", 0.1836], ["S", "6c", 0.0808, 0.2015, 0.481]], "relaxed_in": "r²SCAN+rVV10", "starting_structure": "a guess, made by putting other elements into another crystal's structure, and relaxing or resizing it with learned potentials"}, "ground_state": {"method": "r²SCAN+rVV10", "program": "dft", "energy_above_hull_meV_per_atom": 0, "magnetic_order": "ferromagnetic", "kind_of_order_is_decided_in_this_method": false}, "notes_on_the_results": {"notes": ["HSE06 puts the conduction bottom at M, so the electrons' masses may differ from these.", "HSE06 puts the valence top near k = (0.5, 0, 0.33), so the holes' masses may differ from these.", "The gap of these bands, 0.27 eV, is well under HSE06's, 1.67, but HSE06 can overstate the gaps of such compounds, so either may be the nearer.", "The real crystal may be a metal, without these band edges.", "The remaining notes are on the crystal's structure and ground state.", "The magnetic order is undecided, since the lowest states are too close to rank with confidence.", "A distortion to a lower symmetry shifts atoms by up to 0.02 Å, which is averaged out in the structure that is given.", "Calculated moments can open a gap as narrow as this crystal's in one that is really a metal, as r²SCAN's do in TaSe₂, though a real gap may also be wider."], "on_the_method": {"known_error": "We have no test on magnets or on bands as narrow as its electrons', whose masses depend strongly on the functional, and whose real carriers often hop as small polarons."}}, "run_times": {"this_property": ["r²SCAN+rVV10 single point with band energies, 7 runs (24 atoms, 64 k-points, spin-polarised): from 45 s (bands at 2 k-points) to 8.1 min (bands at 320 k-points) on 16 vCPUs (AMD EPYC), summing to 31 min.", "BoltzTraP2, band interpolation and Boltzmann transport (24 atoms, 14 bands, 686 irreducible k-points): 21 s on 4 vCPUs (AMD EPYC).", "Together these used 8.3 vCPU-hours."]}}